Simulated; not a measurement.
{"property": "capture of carriers at a defect's level", "host": "crystalline InGaZnO₄, with Ga and Zn ordered in rows", "formula": "InGaZnO4", "space_group": "P2/m", "defect": "Mg on a site of Zn next to N on a site of O", "symbol": "Mg_Zn–N_O", "level": "(+1/0)", "method": "Every value is calculated by DFT, and not measured, in a plane-wave PAW program. The cell has 168 sites, on r²SCAN's lattice. Each charge's start came from a search of many sites, shapes and spins in r²SCAN and HSE06, on an earlier build. HSE06 relaxed those starts. To find two states that a downhill path joins, one charge's structure is then given the other charge and relaxed. There is no spin–orbit coupling, dispersion term, vibrational entropy or narrowing of the gap by vibrations.", "no_result_in_HSE06": "When the lowest Mg_Zn–N_O(+1) was given an electron, it relaxed to a state 2.85 eV above the lowest Mg_Zn–N_O(0). When the lowest Mg_Zn–N_O(0) was given a hole, it relaxed to a state 0.95 eV above the lowest Mg_Zn–N_O(+1). No two localised states with their level in the gap were obtained. So it has no curves, which doesn't show that the real defect lacks this level.", "run_times": ["HSE06 relaxation and search for lower electronic states in the DFT code, 3 runs (168 atoms): 25 to 114 s each on one H100.", "HSE06 relaxation and search for lower electronic states in the DFT code (168 atoms): 993 s on 32 vCPUs (AMD EPYC 9755)."]}